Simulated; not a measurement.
{"formula": "Fr2RaP2O6", "space_group": "R-3m", "property": "band gap", "method": {"name": "HSE06, without phonons or spin–orbit coupling, but for the values that name the coupling", "program": "dft", "known_error": "In our tests on crystals other than halides to which it gave 4 to 6 eV, HSE06 missed 14 measured band gaps by 0.4 eV on average, nearly always too narrow, and 28 edges of absorption by as much, either way."}, "notes": ["The change that spin–orbit coupling makes to the gap is from HSE06 made self-consistent with it.", "Coordinates of k are in the reciprocal axes of the conventional cell.", "The remaining notes are on the crystal's structure and ground state.", "Nearly all the compounds of Fr and Ra from which the hull is built are copies of like elements' compounds, so a missing competing phase is likelier than usual."], "structure": {"cell": {"a": 6.471, "c": 18.497}, "sites": [["Fr", "6c", 0, 0, 0.2305], ["Ra", "3a", 0, 0, 0], ["P", "6c", 0, 0, 0.4406], ["O", "18h", 0.1313, 0.8687, 0.5834]], "relaxed_in": "r²SCAN", "starting_structure": "a guess, made by putting other elements into another crystal's structure, with its cell estimated from like compounds, by learned potentials and a fit to DFT's volumes"}, "values": {"band_gap_eV": 5.37, "gap_type": "indirect", "valence_top_at": "zone-boundary point k = (0.5, 0, 0.5)", "conduction_bottom_at": "Γ", "least_direct_gap_eV": 5.8, "least_direct_gap_at": "Γ", "band_gap_with_spin_orbit_eV": 5.36, "least_direct_gap_with_spin_orbit_eV": 5.79}, "ground_state": {"method": "r²SCAN", "program": "dft", "energy_above_hull_meV_per_atom": 10, "band_gap_eV": 4.65, "band_gap_with_spin_orbit_eV": 4.65, "magnetic_order": "none"}, "run_times": {"this_property": ["HSE06 single point with band energies, 2 runs (11 atoms): 11 s (16 k-points, bands at 1 k-point) and 15 s (25 k-points, bands at 4 k-points) on 16 vCPUs (Intel Xeon).", "HSE06+SOC single point with band energies (11 atoms, 16 k-points, bands at 1 k-point): 4.0 min on 32 vCPUs (Intel Xeon).", "Together these used 2.3 vCPU-hours."]}}